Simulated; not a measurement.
{"formula": "Al2GeO", "space_group": "I-42d", "property": "pair of antisites", "of": {"defect": "Al and Ge on each other's sites", "charge": 0}, "method": {"name": "r²SCAN supercell, relaxed in a fixed cell", "program": "dft", "known_error": "It wasn't checked against measurement; in our tests larger cells changed it by up to 0.52 eV, and may change it by more where the two atoms aren't neighbours or leave their sites."}, "caution": "The crystal's structure or ground state is in some doubt; see the notes after the results.", "values": {"energy_to_exchange_two_nearby_atoms_eV": null}, "structure": {"cell": {"a": 4.888, "c": 10.532}, "sites": [["Al", "8d", 0.3388, 0.25, 0.125], ["Ge", "4a", 0, 0, 0], ["O", "4b", 0, 0, 0.5]], "relaxed_in": "r²SCAN", "starting_structure": "a guess, made by putting other elements into a known structure and scaling its cell"}, "ground_state": {"method": "r²SCAN", "program": "dft", "energy_above_hull_meV_per_atom": 376, "magnetic_order": "none"}, "notes_on_the_results": {"notes": ["Its energy isn't settled. Of the 10 atoms over 5.1 Å away, it moves 8 by more than the 0.5 Å that is allowed. The largest such move is Al's 0.90 Å, so the supercell may be too small for it, or the crystal unstable. The crystal itself has a lower form, into which the defect lets it relax. With both atoms back on their own sites, the supercell of 48 atoms relaxes to 68 meV per atom under the crystal, or 3.28 eV in all. There O has moved furthest, by 1.83 Å, and to within 0.1 Å the space group is P1. It seems to shift the Fermi level of so small a supercell, which can make its energy far too high. In a supercell of 48 atoms that repeats every 9.4 Å, the calculation gave 0.24 eV for the exchange of Al–Ge (2.44 Å). The swap is set against the supercell relaxed without it, which lies 3.28 eV under the undistorted crystal. A lone swap's energy in this crystal may be very different, so nothing here counts as a value. A learned potential (PET-OMat) gave DFT its first guess.", "The remaining notes are on the crystal's structure and ground state.", "The crystal's relaxation moved far from the starting structure.", "The ground state's bands, in r²SCAN, touch or overlap only slightly, and that functional can close a real gap."]}, "run_times": {"this_property": ["The learned potential PET-OMat, relaxations of a supercell with an antisite pair (48 atoms, 1 defect position): 76 s on 16 vCPUs (Intel Xeon).", "r²SCAN relaxation in a fixed cell, 2 runs (48 atoms, 3×3×3 k-mesh): 2.4 min (19 steps) and 3.5 min (29 steps) on 16 vCPUs (Intel Xeon).", "r²SCAN single point, 3 runs: from 43 s (8 atoms, 1,260 k-points) to 5.5 min (48 atoms, 210 k-points) on 16 vCPUs (Intel Xeon), summing to 11 min.", "r²SCAN single point (8 atoms, 162 k-points): 23 s on 4 vCPUs (Intel Xeon).", "Together these used 4.8 vCPU-hours.", "Its runs, timed or not, include those on the perfect crystal."]}}